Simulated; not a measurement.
{"material": "P-4m2 InGaP₂(100) [zincblende (110)] on Fddd Ag₂SO₄(011)", "family": "junctions of semiconductors and insulators", "design": {"substrate": "Ag2SO4", "film": "InGaP2", "fit": 1}, "method": "One abrupt interface between two stoichiometric slabs in vacuum, at 0 K, with the film strained to the substrate. Indices are on the axes of each space group's standard setting. Each crystal was relaxed beforehand in r²SCAN+rVV10 in VASP. The learned potential PET-MAD ranked its faces and endings, and with D3 chose the arrangement, and but for magnetic metals and some other magnets set the film's thinning and inner displacements and each slab's far face, which DFT holds as they are. r²SCAN+rVV10 in our DFT code (PAW, 480 eV, dipole correction) relaxed up to 6 Å on each side of the interface, and the same atoms of each slab alone, for up to three pairs of endings. The values are those of the pair with the highest work of separation less the cost of its two cuts, which is the potential's less what the bare slabs gain in DFT. Band edges are those of the unstrained bulk crystals in HSE06, plus any spin–orbit shift from r²SCAN in VASP, lined up by the atoms' potentials in each slab's middle, and followed to the interface along any field there.", "check_against_measurements": {"summary": "The valence offsets were compared with published measurements on 103 pairs, whatever face was measured, and the conduction offsets on 40, many of them derived from measured gaps. They were 0.91 and 0.93 eV off (root mean square). Half of the valence offsets were within 0.38 eV, but 19 missed by over 1 eV, and the worst by 3.9 eV. Sorted afterwards, those with a face that is said to be made neutral by a partly filled plane, or with a warning of a field, did no better than predicting no change, and those with a gap of over 6 eV were about 1.2 eV off. The work and the dipole are unchecked. About a fifth of the library was added after this comparison: most of its magnets, ordered alloys and semimetals, every crystal of over 24 atoms, and those with Pr, Nd or a noble gas.", "properties": {"valence offset": {"bar": "missed, with a mean error in a change of 0.92 eV, against a bar of 0.35 and 1.76 for predicting no change", "least_change_taken_as_resolved": "0.95 eV"}, "conduction offset": {"bar": "missed, with a mean error in a change of 0.70 eV, against a bar of 0.35 and 1.42 for predicting no change", "least_change_taken_as_resolved": "0.95 eV"}}}, "known_limit": "Our DFT code often warns that a k-mesh, which is shifted off Γ, lacks the crystal's symmetry. For 107 bulk crystals with that warning, the HSE06 gaps were within 0.1 eV of VASP's. Its effect on the slabs is untested.", "warnings": ["Under this face, InGaP₂'s ordered cell has planes with unlike shares of In and Ga, where a random alloy's are alike. So its bare levels and the values belong to this ordering and ending, and needn't be the alloy's.", "InGaP₂ is a small ordered cell, which stands for a crystal whose mixed atoms are usually disordered. Its gap and band edges may differ from a random one's by a few tenths of an eV.", "Nothing tests how far the two crystals would react in time, or whether this interface could be grown. Other faces, endings or oxygen contents can give very different values."], "caution": "Some of these results are doubtful; see the notes after them.", "substrate": {"formula": "Ag2SO4", "space_group": "Fddd", "lattice_lengths_A": [5.774, 10.155, 12.617], "face": "(011)", "cells_in_the_ending": 1, "outer_planes_before_relaxing": "Ag₂O₂, S₂O₄ at 1.4 Å, Ag₂O₂ at 2.8 Å", "on_the_relaxed_bare_face": "each element's outermost atom lies at a depth of 0.0 Å for O, 0.4 Å for Ag and 1.2 Å for S", "hse06_gap_eV": 3.16, "r2scan_rvv10_gap_without_spin_orbit_coupling_eV": 1.77, "spin_orbit_coupling_included": true, "bare_ionisation_energy_eV": 7.05, "bare_electron_affinity_eV": 3.88}, "film": {"formula": "InGaP2", "space_group": "P-4m2", "lattice_lengths_A": [3.985, 3.985, 5.709], "face": "(100)", "cells_in_the_ending": 1, "outer_planes_before_relaxing": "InP, GaP at 2.0 Å", "on_the_relaxed_bare_face": "each element's outermost atom lies at a depth of 0.0 Å for P, 0.6 Å for In and 2.1 Å for Ga", "note": "The lattice lengths are the unstrained crystal's, and the bare levels the strained film's.", "hse06_gap_eV": 1.78, "r2scan_rvv10_gap_without_spin_orbit_coupling_eV": 1.39, "spin_orbit_coupling_included": true, "bare_ionisation_energy_eV": 5.46, "bare_electron_affinity_eV": 3.68}, "fit": "2 cells of InGaP₂(100) on 1 of Ag₂SO₄(011), with [001] along [100], in 46.8 Å² and 118 atoms; the film is strained by +1.6% and +1.1% in the plane and −0.7% along its normal", "values": {"valence_offset_eV": 1.36, "conduction_offset_eV": -0.02, "work_of_separation_J_per_m2": 1.25, "shortest_distance_across_A": 2.22, "interface_dipole_eV": -0.23, "alignment": "between types I and II, as the two conduction edges are nearly level"}, "standard_errors": {}, "definitions": {"valence_offset_eV": "The film's valence edge less the substrate's.", "conduction_offset_eV": "The film's conduction edge less the substrate's.", "work_of_separation_J_per_m2": "The energy to part the interface into two relaxed slabs, with the film still strained.", "shortest_distance_across_A": "The shortest distance between an atom of the substrate and one of the film.", "interface_dipole_eV": "How far joining raises the film's levels against the substrate's, from where a common vacuum level puts them."}, "search": ["the learned potential PET-MAD, with D3's dispersion, relaxed 32 placings of 2 pairs of endings, and has a work of separation of 1.23 J/m² for this one", "Ag₂SO₄ ends, before relaxing and in one cell of its face, in Ag₂O₂, S₂O₄ at 1.4 Å, Ag₂O₂ at 2.8 Å", "InGaP₂ ends, before relaxing and in one cell of its face, in InP, GaP at 2.0 Å", "InGaP₂'s indices are on its ordered cell's axes, and its (100) is the (110) face of its parent zincblende"], "other_endings": ["in the same DFT with InGaP₂ ending in GaP, InP at 2.0 Å, which ranks 0.05 J/m² behind: valence offset +1.87 eV, conduction offset +0.49 eV, dipole +0.61 eV and work of separation 1.20 J/m², with a bare ionisation energy of 5.79 eV for InGaP₂ and Ga–O nearest across (its joined cell's furthest atom, of Ag, moved 1.75 Å; less sure, for a rearranged joined cell)"], "bonding": "shortest distance across 2.22 Å (In–O, the film's atom first); contacts within 1.17 times their covalent radii and 0.7 Å of both atoms' shortest: In–O 4.3 per nm² at 2.22–2.24 Å, P–Ag 4.3 per nm² at 2.30–2.33 Å", "structure": {"cell_A": [[5.774, 0.0, 0.0], [0.0, 8.098, 0.0], [0.0, 0.0, 56.0]], "symbols": "Ag Ag O O O O S S O O O O Ag Ag Ag Ag O O O O S S O O O O Ag Ag Ag Ag O O O O S S O O O O Ag Ag Ag Ag O O O O S S O O O O Ag Ag Ag Ag O O O O S S O O O O Ag Ag Ga P In P Ga P In P Ga P In P Ga P In P Ga P In P Ga P In P Ga P In P Ga P In P Ga P In P Ga P In P Ga P In P Ga P In P", "substrate_atoms": 70, "positions_from_the_learned_potential_A": [[1.54, 1.27, 7.16], [5.65, 5.32, 7.16], [3.51, 0.46, 6.79], [3.68, 4.51, 6.79], [1.92, 5.9, 7.74], [5.27, 1.86, 7.73], [4.42, 0.64, 7.93], [2.78, 4.69, 7.94], [5.3, 7.56, 8.09], [1.9, 3.51, 8.09], [3.56, 4.87, 9.2], [3.64, 0.82, 9.2], [5.6, 3.49, 9.46], [1.59, 7.54, 9.46], [4.36, 6.72, 10.46], [2.85, 2.67, 10.46], [0.59, 5.38, 10.75], [0.85, 1.33, 10.75], [4.93, 2.67, 11.83], [2.29, 6.72, 11.83], [1.44, 5.5, 11.97], [5.77, 1.45, 11.97], [2.29, 4.29, 12.1], [4.93, 0.24, 12.1], [0.84, 1.58, 13.18], [0.6, 5.63, 13.18], [2.89, 0.3, 13.4], [4.33, 4.35, 13.4], [1.44, 3.47, 14.49], [5.77, 7.52, 14.49], [3.49, 2.19, 14.71], [3.73, 6.24, 14.71], [2.04, 7.58, 15.78], [5.17, 3.53, 15.78], [4.33, 2.32, 15.92], [2.89, 6.37, 15.92], [5.17, 1.11, 16.06], [2.04, 5.15, 16.06], [3.73, 6.49, 17.14], [3.49, 2.44, 17.14], [5.77, 5.21, 17.36], [1.44, 1.16, 17.36], [4.33, 0.29, 18.44], [2.89, 4.34, 18.44], [0.6, 7.11, 18.66], [0.84, 3.06, 18.66], [4.93, 4.4, 19.74], [2.29, 0.35, 19.74], [1.44, 7.23, 19.88], [5.77, 3.18, 19.88], [2.29, 6.02, 20.01], [4.93, 1.97, 20.01], [0.86, 3.3, 21.09], [0.59, 7.36, 21.09], [2.96, 2.06, 21.33], [4.24, 6.25, 21.27], [1.17, 5.29, 22.4], [0.4, 1.18, 22.45], [3.14, 4.05, 22.72], [4.05, 0.06, 22.79], [2.29, 1.28, 23.92], [4.89, 5.38, 23.69], [4.09, 4.12, 23.84], [3.11, 0.05, 23.94], [4.99, 2.94, 23.75], [2.27, 6.95, 23.91], [3.96, 0.05, 25.21], [3.41, 4.14, 25.15], [0.23, 6.1, 25.43], [0.35, 2.35, 25.48], [5.67, 2.12, 48.53], [4.63, 0.09, 49.21], [3.15, 0.09, 47.11], [1.62, 2.12, 46.94], [0.24, 2.12, 44.98], [4.7, 0.09, 45.04], [3.14, 0.09, 43.04], [1.6, 2.12, 43.04], [0.26, 2.11, 41.06], [4.73, 0.08, 41.06], [3.14, 0.09, 39.08], [1.6, 2.12, 39.08], [0.26, 2.11, 37.1], [4.73, 0.08, 37.1], [3.14, 0.09, 35.12], [1.6, 2.12, 35.12], [0.26, 2.11, 33.14], [4.73, 0.08, 33.14], [3.16, 0.09, 31.13], [1.61, 2.12, 31.21], [0.28, 2.1, 29.25], [4.76, 0.09, 29.14], [3.09, 0.08, 27.23], [1.63, 2.09, 27.36], [5.67, 6.17, 48.53], [4.63, 4.14, 49.21], [3.15, 4.14, 47.11], [1.62, 6.17, 46.94], [0.24, 6.17, 44.98], [4.7, 4.14, 45.04], [3.14, 4.14, 43.04], [1.6, 6.17, 43.04], [0.26, 6.16, 41.06], [4.73, 4.13, 41.06], [3.14, 4.14, 39.08], [1.6, 6.17, 39.08], [0.26, 6.16, 37.1], [4.73, 4.13, 37.1], [3.14, 4.14, 35.12], [1.6, 6.17, 35.12], [0.26, 6.16, 33.14], [4.73, 4.13, 33.14], [3.17, 4.14, 31.13], [1.62, 6.16, 31.21], [0.3, 6.18, 29.24], [4.78, 4.15, 29.14], [3.01, 4.15, 27.32], [1.58, 6.19, 27.3]], "relaxed_positions_A": [[1.54, 1.27, 7.16], [5.65, 5.32, 7.16], [3.51, 0.46, 6.79], [3.68, 4.51, 6.79], [1.92, 5.9, 7.74], [5.27, 1.86, 7.73], [4.42, 0.64, 7.93], [2.78, 4.69, 7.94], [5.3, 7.56, 8.09], [1.9, 3.51, 8.09], [3.56, 4.87, 9.2], [3.64, 0.82, 9.2], [5.6, 3.49, 9.46], [1.59, 7.54, 9.46], [4.36, 6.72, 10.46], [2.85, 2.67, 10.46], [0.59, 5.38, 10.75], [0.85, 1.33, 10.75], [4.93, 2.67, 11.83], [2.29, 6.72, 11.83], [1.44, 5.5, 11.97], [5.77, 1.45, 11.97], [2.29, 4.29, 12.1], [4.93, 0.24, 12.1], [0.84, 1.58, 13.18], [0.6, 5.63, 13.18], [2.89, 0.3, 13.4], [4.33, 4.35, 13.4], [1.44, 3.47, 14.49], [5.77, 7.52, 14.49], [3.49, 2.19, 14.71], [3.73, 6.24, 14.71], [2.04, 7.58, 15.78], [5.17, 3.53, 15.78], [4.33, 2.32, 15.92], [2.89, 6.37, 15.92], [5.17, 1.11, 16.06], [2.04, 5.15, 16.06], [3.73, 6.49, 17.14], [3.49, 2.44, 17.14], [5.77, 5.21, 17.36], [1.44, 1.16, 17.36], [4.33, 0.29, 18.44], [2.89, 4.34, 18.44], [0.6, 7.11, 18.66], [0.84, 3.06, 18.66], [4.93, 4.4, 19.74], [2.29, 0.35, 19.74], [1.44, 7.23, 19.88], [5.77, 3.18, 19.88], [2.29, 6.02, 20.01], [4.93, 1.97, 20.01], [0.85, 3.31, 21.09], [0.59, 7.36, 21.09], [2.95, 2.02, 21.36], [4.26, 6.19, 21.3], [1.18, 5.29, 22.43], [0.36, 1.18, 22.46], [3.17, 4.04, 22.64], [4.03, 0.01, 22.75], [2.29, 1.26, 23.87], [4.89, 5.34, 23.69], [4.08, 4.09, 23.81], [3.1, 0.02, 23.9], [4.96, 2.9, 23.75], [2.24, 6.93, 23.89], [3.95, 0.03, 25.17], [3.32, 4.12, 25.07], [0.17, 6.21, 25.43], [0.32, 2.29, 25.46], [5.71, 2.12, 48.53], [4.67, 0.1, 49.21], [3.19, 0.1, 47.11], [1.65, 2.12, 46.94], [0.28, 2.12, 44.98], [4.74, 0.1, 45.04], [3.18, 0.1, 43.04], [1.64, 2.12, 43.04], [0.3, 2.11, 41.06], [4.77, 0.09, 41.06], [3.18, 0.1, 39.08], [1.64, 2.12, 39.08], [0.3, 2.11, 37.1], [4.77, 0.09, 37.1], [3.18, 0.1, 35.12], [1.64, 2.12, 35.12], [0.3, 2.11, 33.14], [4.77, 0.09, 33.14], [3.2, 0.09, 31.14], [1.65, 2.12, 31.2], [0.33, 2.1, 29.24], [4.79, 0.08, 29.13], [3.12, 0.06, 27.23], [1.66, 2.08, 27.33], [5.71, 6.17, 48.53], [4.67, 4.14, 49.21], [3.19, 4.15, 47.11], [1.65, 6.17, 46.94], [0.28, 6.17, 44.98], [4.74, 4.15, 45.04], [3.18, 4.14, 43.04], [1.64, 6.17, 43.04], [0.3, 6.16, 41.06], [4.77, 4.14, 41.06], [3.18, 4.14, 39.08], [1.64, 6.17, 39.08], [0.3, 6.16, 37.1], [4.77, 4.14, 37.1], [3.18, 4.14, 35.12], [1.64, 6.17, 35.12], [0.3, 6.16, 33.14], [4.77, 4.14, 33.14], [3.21, 4.14, 31.13], [1.66, 6.16, 31.2], [0.34, 6.17, 29.24], [4.81, 4.14, 29.12], [3.04, 4.15, 27.29], [1.6, 6.18, 27.27]], "largest_force_eV_per_A": 0.056}, "notes_on_the_results": {"warnings": ["The joined cell has rearranged, moving an atom of Ag in Ag₂SO₄ by 1.3 Å, and another search could end elsewhere."]}, "run_times": ["structure search with the learned potential PET-MAD and D3 (118 atoms): 605 s on 16 vCPUs (AMD EPYC).", "r²SCAN+rVV10 potentials and edges of a bulk crystal in our DFT code, 2 runs (4 to 14 atoms): 5 to 7 s each on 16 vCPUs (AMD EPYC).", "HSE06 band edges of a bulk crystal in our DFT code, 2 runs (4 to 14 atoms): 8 to 24 s each on 16 vCPUs (AMD EPYC).", "r²SCAN+rVV10 relaxation of a slab in our DFT code, 5 runs (48 to 118 atoms): 27 to 317 s each on 16 vCPUs (AMD EPYC, Intel Xeon).", "r²SCAN+rVV10 single point of a slab in our DFT code, 5 runs (48 to 118 atoms): 25 to 191 s each on 16 vCPUs (AMD EPYC)."]}